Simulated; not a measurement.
{"formula": "Ra4Au", "space_group": "Pm-3m", "property": "orbital make-up of the electronic states", "method": {"name": "r²SCAN, with Löwdin's projections of the states", "program": "our DFT code", "known_error": "In our tests on 61 crystals, our DFT code and VASP agreed within 0.05 eV on a centre and 1 point on a share nine times in ten, but another choice of orbitals often changes a share by 10 to 60% of itself, and typically moves a centre by 0.1 eV, or by 0.3 for an early metal's d and 0.7 for a metal's p."}, "notes": ["Our DFT code projects the states on free atoms' orbitals, made orthogonal by Löwdin's method, and our own script averages over energy, so counts and shares are approximate.", "A shell's centre is the mean energy of the middle 80% of its filled states, over all its element's atoms, and its marks are the means around their 10% and 90% points. Its count includes its share of the bonds, so a formally empty shell has one too.", "Energies are from the Fermi level, and states are counted down to −12 eV. A shell may have gaps between its marks, so its centre is a mean and needn't be a level. Weight in a distant band can pull a mark far out, and the centre too.", "Densities of states are of both spins, and are converged to about 5%, except beside narrow peaks and in dips. Those at the Fermi level are averaged over about 0.1 eV, so beside a steep edge they take in its tail.", "The rest of the states lies in shells that aren't named, such as most elements' outer s, or in no orbital, as between the atoms. Most metals' empty p shells aren't projected on, so their neighbours' counts and shares take in part of that weight.", "The empty d shell of Ra is projected on for the shares, and not for the counts.", "The d shell of Ra is wide enough to take in part of the neighbours' states, so its weight at the Fermi level can be too high.", "These states are calculated without spin–orbit coupling, which would split Au 5d.", "The remaining notes are on the crystal's structure and ground state.", "Nearly all the compounds of Ra from which the hull is built are copies of like elements' compounds, so a missing competing phase is likelier than usual."], "values": {"filled_shells": {"Au 5d": {"electrons_per_atom": 9.8, "centre_eV": -4.78, "lower_mark_eV": -4.9, "upper_mark_eV": -4.7}}, "states_at_the_fermi_level_per_eV_per_atom": 0.47, "mean_states_per_eV_per_atom_in_ranges_from_the_fermi_level": {"−1.5 to 0 eV": 0.74, "−0.3 to 0 eV": 0.76, "0 to 0.3 eV": 0.41, "0 to 1.5 eV": 1.73}, "shares_at_the_fermi_level_percent": {"Ra 6d": 78, "Au 5d": 1, "the rest": 21}, "states_at_the_fermi_level_per_eV_per_atom_of_its_element": {"Ra 6d": 0.46, "Au 5d": 0.016}}, "structure": {"cell": {"a": 6.764}, "sites": [["Ra", "1a", 0, 0, 0], ["Ra", "3c", 0, 0.5, 0.5], ["Au", "1b", 0.5, 0.5, 0.5]], "relaxed_in": "r²SCAN", "starting_structure": "a guess, made by putting other elements into another crystal's structure, with its cell estimated from like compounds, by learned potentials and a fit to DFT's volumes"}, "ground_state": {"method": "r²SCAN", "program": "our DFT code", "energy_above_hull_meV_per_atom": 0, "magnetic_order": "none"}, "notes_on_the_results": {"notes": ["Within 1.5 eV of the Fermi level the density of states, per eV and atom and averaged over about 0.1 eV, is highest (2.77) at +1.10 eV. It stays above half of that from +0.33 to +1.43 eV. Within 1.5 eV of the Fermi level it is lowest (0.30) at −1.20 eV."]}, "run_times": {"this_property": ["Our DFT code, r²SCAN single point with density of states, 2 runs (5 atoms, 6×6×6 k-mesh, 10×10×10 k-mesh for the density of states): 66 to 71 s each on 4 vCPUs (Intel Xeon).", "Of these, the runs added for the analysis of the shells (methods run: r²SCAN) used 4.7 vCPU-minutes.", "Of these, the runs added for the analysis of the Fermi level (methods run: r²SCAN) used 4.4 vCPU-minutes.", "A calculation may also rest on runs that weren't added for it."]}}